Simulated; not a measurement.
{"formula": "Ba3SrRhO6", "space_group": "R-3c", "property": "magnetic ground state among collinear orders", "method": {"name": "r²SCAN", "program": "dft", "known_error": "On insulators without a U in our tests, it told rightly whether a magnet has a net moment or is an antiferromagnet in 124 of 135, missed measured ordered moments by 0.4 μB on average, and gave an order to 9 of 22 that really have none. Its competing phases and elements may have used one too. Put on one zero, their energies agreed within 0.13 meV per atom in nine of ten, but about one magnetic run in fifty ended in another state."}, "notes": ["The moments are spins alone, and a site's is that within a sphere whose radius is about 0.4 of its atom's shortest bond. That holds only a third to three quarters of a 4d or 5d ion's spin."], "caution": "Some of these results are doubtful; see the notes after them.", "values": {"magnetic_order": "ferromagnetic", "kind_of_order_is_decided_in_this_method": false, "net_moment_μB_per_formula_unit": 1.0, "magnetisation_T": 0.063, "site_moments_μB": {"Rh": 0.53, "O": [0.08, 0.0]}, "list_of_orders_from_another_structure_or_filling": [{"order": "spins opposed in all of the Rh–Rh pairs at 6.06 Å, 1/3 at 6.25 Å and all at 7.14 Å", "energy_meV_per_magnetic_atom": -0.1}, {"order": "parallel spins", "energy_meV_per_magnetic_atom": 0}, {"order": "spins opposed in none of the Rh–Rh pairs at 6.06 Å, 2/3 at 6.25 Å and half at 7.14 Å", "energy_meV_per_magnetic_atom": 0.5}, {"order": "spins opposed in all of the Rh–Rh pairs at 6.06 Å, all at 6.25 Å and none at 7.14 Å", "energy_meV_per_magnetic_atom": 2.0}]}, "structure": {"cell": {"a": 10.25, "c": 12.113}, "sites": [["Ba", "18e", 0.3651, 0, 0.25], ["Sr", "6a", 0, 0, 0.25], ["Rh", "6b", 0, 0, 0], ["O", "36f", 0.02, 0.172, 0.4002]], "relaxed_in": "r²SCAN", "starting_structure": "a guess, made by putting other elements into another crystal's structure, and relaxing or resizing it with learned potentials"}, "ground_state": {"method": "r²SCAN", "program": "dft", "energy_above_hull_meV_per_atom": 0}, "notes_on_the_results": {"notes": ["By their coarse meshes of k-points, the list's energies can be several meV off.", "The runs in the list of orders had another structure, spin state or filling of the orbitals than the ground state, so their energies don't measure the coupling of its spins.", "The magnetic order is undecided, since the lowest states are too close to rank with confidence. One of them has opposed spins and no net moment, and the values are for another.", "No state is clearly lower than this one, of those found from 15 collinear starts. The list's distances and energies, per Rh, are from rougher runs with fewer k-points, on one structure close to the final one. With the two compared states relaxed and with the full k-points, the best other state lies 0.1 meV per Rh lower. That is so slight that parallel spins are shown by convention. The list leaves out further states, from +2.0 up.", "Parallel spins gain 49 meV per Rh on leaving the crystal's symmetry, under which the electrons share a degenerate level's orbitals equally. That comes from filling some of those orbitals rather than others, together with the distortion, and mostly from the filling if the atoms hardly move.", "A distortion to a lower symmetry strains the crystal by up to 0.6% and shifts atoms by up to 0.04 Å, which is averaged out in the structure that is given. Before that averaging, Rh has 6 O (4 at 2.04 and 2 at 2.11 Å).", "Without a U, the gap in r²SCAN of a compound with moments on an open d shell can be several times too narrow.", "The ground state leaves out spin–orbit coupling, which is strong on Rh, and can change or remove the moments, and with them the order and any gap."]}}